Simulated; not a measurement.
{"formula": "KP5", "space_group": "Pmc2_1", "property": "orbital make-up of the electronic states", "method": {"name": "r²SCAN+rVV10, with Löwdin's projections of the states", "program": "our DFT code", "known_error": "In our tests on 61 crystals, our DFT code and VASP agreed within 0.05 eV on a centre and 1 point on a share nine times in ten, but another choice of orbitals often changes a share by 10 to 60% of itself, and typically moves a centre by 0.1 eV, or by 0.3 for an early metal's d and 0.7 for a metal's p."}, "notes": ["Our DFT code projects the states on free atoms' orbitals, made orthogonal by Löwdin's method, and our own script averages over energy, so counts and shares are approximate.", "A shell's centre is the mean energy of the middle 80% of its filled states, over all its element's atoms, and its marks are the means around their 10% and 90% points. Its count includes its share of the bonds, so a formally empty shell has one too.", "Energies are from the valence-band top, and states are counted down to −17 eV. A shell may have gaps between its marks, so its centre is a mean and needn't be a level. Weight in a distant band can pull a mark far out, and the centre too.", "The shares of the highest filled and the lowest empty state are means over any states that are degenerate with them. Those within 0.3 eV can differ, since a flatter band nearby can outweigh that state.", "The rest of the states lies in shells that aren't named, such as most elements' outer s, or in no orbital, as between the atoms. Most metals' empty p shells aren't projected on, so their neighbours' counts and shares take in part of that weight.", "The remaining notes are on the crystal's structure and ground state.", "The gap in r²SCAN+rVV10 is typically 20 to 30% too narrow, by our tests."], "caution": "The crystal's structure or ground state is in some doubt; see the notes after the results.", "structure": {"cell": {"a": 6.528, "b": 7.056, "c": 12.475}, "sites": [["K", "2a", 0, 0.0116, 0], ["K", "2b", 0.5, 0.1822, 0.1595], ["P", "2a", 0, 0.3438, 0.2031], ["P", "2a", 0, 0.3802, 0.3737], ["P", "2a", 0, 0.3584, 0.6647], ["P", "2b", 0.5, 0.189, 0.5211], ["P", "2b", 0.5, 0.3825, 0.3882], ["P", "2b", 0.5, 0.3665, 0.6651], ["P", "4c", 0.2442, 0.4123, 0.9132], ["P", "4c", 0.2492, 0.2333, 0.7618]], "relaxed_in": "r²SCAN+rVV10", "starting_structure": "a guess, made by putting other elements into another crystal's structure, and relaxing or resizing it with learned potentials"}, "values": {"filled_shells": {"K 3p": {"electrons_per_atom": 6.0, "centre_eV": -13.69, "lower_mark_eV": -13.9, "upper_mark_eV": -13.5}, "P 3p": {"electrons_per_atom": 3.5, "centre_eV": -3.47, "lower_mark_eV": -9.6, "upper_mark_eV": -0.5}}, "shares_within_0.3_eV_of_the_valence_band_top_percent": {"P 3p": 93, "the rest": 7}, "shares_within_0.3_eV_of_the_conduction_band_bottom_percent": {"P 3p": 76, "the rest": 24}, "shares_of_the_highest_filled_state_percent": {"P 3p": 97, "the rest": 3}, "shares_of_the_lowest_empty_state_percent": {"P 3p": 78, "the rest": 22}}, "ground_state": {"method": "r²SCAN+rVV10", "program": "our DFT code", "energy_above_hull_meV_per_atom": 0, "magnetic_order": "none"}, "notes_on_the_results": {"notes": ["The highest energy at which K 3p holds most of the states is −13.45 eV, with no empty range between that and the next filled states.", "The remaining notes are on the crystal's structure and ground state.", "Only estimates put some other structures of this formula higher, so one may still be lower. They rest partly on a stored DFT result in our DFT code's r²SCAN, shifted by a fit to the scale of our DFT code's r²SCAN+rVV10, and partly on a structure that a learned potential relaxed, and DFT didn't."]}, "run_times": {"this_property": ["Our DFT code, r²SCAN+rVV10 single point with density of states (24 atoms, 48 k-points, 360-point k-mesh for the density of states): 57 s on 16 vCPUs (AMD EPYC)."]}}